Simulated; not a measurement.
{"material": "P4₂/mnm SnO₂(100) on F-43m CdTe(110)", "family": "junctions of semiconductors and insulators", "design": {"substrate": "CdTe", "film": "SnO2", "fit": 1}, "method": "One abrupt interface between two stoichiometric slabs in vacuum, at 0 K, with the film strained to the substrate. Indices are on the axes of each space group's standard setting. Each crystal was relaxed beforehand in r²SCAN+rVV10 in VASP. The learned potential PET-MAD ranked its faces and endings, and with D3 chose the arrangement, and but for magnetic metals and some other magnets set the film's thinning and inner displacements and each slab's far face, which DFT holds as they are. r²SCAN+rVV10 in our DFT code (PAW, 480 eV, dipole correction) relaxed up to 6 Å on each side of the interface, and the same atoms of each slab alone, for up to three pairs of endings. The values are those of the pair with the highest work of separation less the cost of its two cuts, which is the potential's less what the bare slabs gain in DFT. Band edges are those of the unstrained bulk crystals in HSE06, plus any spin–orbit shift from r²SCAN in VASP, lined up by the atoms' potentials in each slab's middle, and followed to the interface along any field there.", "check_against_measurements": {"summary": "The valence offsets were compared with published measurements on 103 pairs, whatever face was measured, and the conduction offsets on 40, many of them derived from measured gaps. They were 0.91 and 0.93 eV off (root mean square). Half of the valence offsets were within 0.38 eV, but 19 missed by over 1 eV, and the worst by 3.9 eV. Sorted afterwards, those with a face that is said to be made neutral by a partly filled plane, or with a warning of a field, did no better than predicting no change, and those with a gap of over 6 eV were about 1.2 eV off. The work and the dipole are unchecked. About a fifth of the library was added after this comparison: most of its magnets, ordered alloys and semimetals, every crystal of over 24 atoms, and those with Pr, Nd or a noble gas.", "properties": {"valence offset": {"bar": "missed, with a mean error in a change of 0.92 eV, against a bar of 0.35 and 1.76 for predicting no change", "least_change_taken_as_resolved": "0.95 eV"}, "conduction offset": {"bar": "missed, with a mean error in a change of 0.70 eV, against a bar of 0.35 and 1.42 for predicting no change", "least_change_taken_as_resolved": "0.95 eV"}}}, "known_limit": "Our DFT code often warns that a k-mesh, which is shifted off Γ, lacks the crystal's symmetry. For 107 bulk crystals with that warning, the HSE06 gaps were within 0.1 eV of VASP's. Its effect on the slabs is untested.", "warnings": ["Nothing tests how far the two crystals would react in time, or whether this interface could be grown. Other faces, endings or oxygen contents can give very different values."], "substrate": {"formula": "CdTe", "space_group": "F-43m", "lattice_lengths_A": [6.527, 6.527, 6.527], "face": "(110)", "cells_in_the_ending": 1, "outer_planes_before_relaxing": "CdTe, CdTe at 2.3 Å", "on_the_relaxed_bare_face": "each element's outermost atom lies at a depth of 0.0 Å for Te and 0.8 Å for Cd", "hse06_gap_eV": 1.29, "r2scan_rvv10_gap_without_spin_orbit_coupling_eV": 1.17, "spin_orbit_coupling_included": true, "bare_ionisation_energy_eV": 5.45, "bare_electron_affinity_eV": 4.16}, "film": {"formula": "SnO2", "space_group": "P4_2/mnm", "lattice_lengths_A": [4.752, 4.752, 3.205], "face": "(100)", "cells_in_the_ending": 1, "outer_planes_before_relaxing": "O, Sn at 0.9 Å, O at 1.8 Å, O at 2.4 Å", "on_the_relaxed_bare_face": "each element's outermost atom lies at a depth of 0.0 Å for O and 1.0 Å for Sn", "note": "The lattice lengths are the unstrained crystal's, and the bare levels the strained film's.", "hse06_gap_eV": 2.85, "r2scan_rvv10_gap_without_spin_orbit_coupling_eV": 1.75, "spin_orbit_coupling_included": true, "bare_ionisation_energy_eV": 9.13, "bare_electron_affinity_eV": 6.28}, "fit": "2 cells of SnO₂(100) on 1 of CdTe(110), with [010] along [1-10], in 30.1 Å² and 68 atoms; the film is strained by +1.8% and −2.9% in the plane and +0.9% along its normal", "values": {"valence_offset_eV": -2.52, "conduction_offset_eV": -0.96, "work_of_separation_J_per_m2": 0.73, "shortest_distance_across_A": 2.23, "interface_dipole_eV": 1.16, "alignment": "staggered (type II), with the lower conduction edge in SnO₂ and the higher valence edge in CdTe"}, "standard_errors": {}, "definitions": {"valence_offset_eV": "The film's valence edge less the substrate's.", "conduction_offset_eV": "The film's conduction edge less the substrate's.", "work_of_separation_J_per_m2": "The energy to part the interface into two relaxed slabs, with the film still strained.", "shortest_distance_across_A": "The shortest distance between an atom of the substrate and one of the film.", "interface_dipole_eV": "How far joining raises the film's levels against the substrate's, from where a common vacuum level puts them."}, "search": ["the learned potential PET-MAD, with D3's dispersion, relaxed 32 placings, and has a work of separation of 0.70 J/m² for this one", "CdTe ends, before relaxing and in one cell of its face, in CdTe, CdTe at 2.3 Å", "SnO₂ ends, before relaxing and in one cell of its face, in O, Sn at 0.9 Å, O at 1.8 Å, O at 2.4 Å"], "other_endings": [], "bonding": "shortest distance across 2.23 Å (O–Cd, the film's atom first); contacts within 1.17 times their covalent radii and 0.7 Å of both atoms' shortest: O–Cd 3.3 per nm² at 2.23 Å, Sn–Te 3.3 per nm² at 3.05 Å", "structure": {"cell_A": [[4.615, 0.0, 0.0], [0.0, 6.527, 0.0], [0.0, 0.0, 56.0]], "symbols": "Cd Te Cd Te Cd Te Cd Te Cd Te Cd Te Cd Te Cd Te Cd Te Cd Te O Sn O O Sn O O Sn O O Sn O O Sn O O Sn O O Sn O O Sn O O Sn O O Sn O O Sn O O Sn O O Sn O O Sn O O Sn O O Sn O", "substrate_atoms": 20, "positions_from_the_learned_potential_A": [[2.3, 3.73, 8.01], [4.61, 5.04, 7.21], [4.61, 6.46, 9.63], [2.3, 1.58, 9.75], [2.31, 3.26, 12.02], [0.0, 4.9, 12.02], [0.0, 6.53, 14.32], [2.31, 1.63, 14.32], [2.31, 3.26, 16.63], [0.0, 4.9, 16.63], [0.0, 0.0, 18.94], [2.31, 1.63, 18.94], [2.31, 3.26, 21.25], [0.0, 4.9, 21.25], [0.0, 0.0, 23.55], [2.31, 1.63, 23.55], [2.21, 3.22, 25.93], [4.55, 4.81, 25.77], [0.14, 0.13, 27.79], [2.45, 1.65, 28.19], [2.61, 4.86, 48.79], [3.22, 6.49, 47.78], [4.31, 4.86, 46.92], [1.93, 6.49, 46.23], [0.98, 4.86, 45.35], [0.06, 6.49, 44.44], [2.38, 4.86, 43.87], [3.28, 6.49, 42.96], [4.16, 4.86, 42.02], [1.85, 6.49, 41.5], [0.97, 4.86, 40.56], [0.09, 6.48, 39.62], [2.4, 4.85, 39.1], [3.28, 6.49, 38.16], [4.16, 4.86, 37.22], [1.85, 6.49, 36.7], [0.97, 4.86, 35.76], [0.07, 6.5, 34.84], [2.35, 4.86, 34.25], [3.28, 6.5, 33.37], [4.23, 4.87, 32.54], [2.0, 6.48, 31.77], [0.92, 4.84, 31.04], [0.19, 6.41, 29.99], [2.61, 1.59, 48.79], [3.22, 3.23, 47.78], [4.31, 1.6, 46.92], [1.93, 3.23, 46.23], [0.98, 1.59, 45.35], [0.06, 3.23, 44.44], [2.38, 1.59, 43.87], [3.28, 3.23, 42.96], [4.16, 1.6, 42.02], [1.85, 3.23, 41.5], [0.97, 1.59, 40.56], [0.09, 3.22, 39.62], [2.4, 1.59, 39.1], [3.28, 3.23, 38.16], [4.16, 1.6, 37.22], [1.85, 3.23, 36.7], [0.97, 1.59, 35.76], [0.07, 3.22, 34.85], [2.36, 1.59, 34.25], [3.3, 3.22, 33.38], [4.25, 1.59, 32.44], [2.01, 3.23, 31.81], [0.96, 1.62, 30.88], [0.21, 3.3, 29.98]], "relaxed_positions_A": [[2.3, 3.73, 8.01], [4.61, 5.04, 7.21], [4.61, 6.46, 9.63], [2.3, 1.58, 9.75], [2.31, 3.26, 12.02], [0.0, 4.9, 12.02], [0.0, 6.53, 14.32], [2.31, 1.63, 14.32], [2.31, 3.26, 16.63], [0.0, 4.9, 16.63], [0.0, 0.0, 18.94], [2.31, 1.63, 18.94], [2.31, 3.26, 21.25], [0.0, 4.9, 21.25], [0.0, 0.0, 23.55], [2.31, 1.63, 23.55], [2.21, 3.23, 25.9], [4.54, 4.82, 25.78], [0.11, 0.14, 27.8], [2.42, 1.67, 28.2], [2.63, 4.86, 48.79], [3.24, 6.49, 47.77], [4.33, 4.86, 46.91], [1.95, 6.5, 46.22], [1.0, 4.86, 45.34], [0.08, 6.5, 44.44], [2.39, 4.86, 43.86], [3.3, 6.49, 42.95], [4.18, 4.87, 42.01], [1.87, 6.5, 41.49], [0.99, 4.86, 40.55], [0.11, 6.49, 39.62], [2.41, 4.86, 39.09], [3.3, 6.49, 38.16], [4.18, 4.87, 37.22], [1.87, 6.5, 36.7], [0.99, 4.86, 35.76], [0.08, 6.5, 34.85], [2.37, 4.86, 34.26], [3.3, 6.51, 33.36], [4.26, 4.87, 32.56], [2.01, 6.49, 31.77], [0.93, 4.84, 31.04], [0.17, 6.42, 30.01], [2.63, 1.6, 48.79], [3.24, 3.23, 47.77], [4.33, 1.6, 46.91], [1.95, 3.23, 46.22], [1.0, 1.6, 45.34], [0.08, 3.23, 44.44], [2.39, 1.6, 43.86], [3.3, 3.23, 42.95], [4.18, 1.6, 42.01], [1.87, 3.24, 41.49], [0.99, 1.6, 40.55], [0.11, 3.23, 39.62], [2.41, 1.59, 39.09], [3.3, 3.23, 38.16], [4.18, 1.6, 37.22], [1.87, 3.24, 36.7], [0.99, 1.6, 35.76], [0.08, 3.22, 34.85], [2.38, 1.6, 34.26], [3.31, 3.22, 33.37], [4.27, 1.59, 32.46], [2.02, 3.24, 31.81], [0.97, 1.63, 30.88], [0.18, 3.3, 30.02]], "largest_force_eV_per_A": 0.077}, "run_times": ["structure search with the learned potential PET-MAD and D3 (68 atoms): 284 s on 16 vCPUs (AMD EPYC).", "r²SCAN+rVV10 potentials and edges of a bulk crystal in our DFT code, 2 runs (2 to 6 atoms): 4 to 6 s each on 16 vCPUs (AMD EPYC, Intel Xeon).", "HSE06 band edges of a bulk crystal in our DFT code, 2 runs (2 to 6 atoms): 5 to 9 s each on 16 vCPUs (AMD EPYC).", "r²SCAN+rVV10 relaxation of a slab in our DFT code, 3 runs (20 to 68 atoms): 17 to 220 s each on 16 vCPUs (AMD EPYC).", "r²SCAN+rVV10 single point of a slab in our DFT code, 3 runs (20 to 68 atoms): 19 to 148 s each on 16 vCPUs (AMD EPYC, Intel Xeon)."]}